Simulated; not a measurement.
{"formula": "Fr2NaHgF6", "space_group": "Fm-3m", "property": "magnetic ground state among collinear orders", "method": {"name": "r²SCAN", "program": "dft", "known_error": "On oxides and halides that come out as metals without a U in our tests, it told rightly whether a magnet has a net moment or is an antiferromagnet in 25 of 44, and gave moments to 32 of 38 that have no magnetic order."}, "notes": ["The moments are spins alone, and a site's is that within a sphere whose radius is about 0.4 of its atom's shortest bond.", "The values with spin–orbit coupling rest on a further run, with no atom moved and the spins started along c. All the others leave it out.", "Nearly all the compounds of Fr from which the hull is built are copies of like elements' compounds, so a missing competing phase is likelier than usual.", "Without a U, r²SCAN can turn an insulating oxide or halide with moments into a metal.", "r²SCAN can give a metal moments that are too large, or that the real one lacks, and can choose the wrong order."], "caution": "Some of these results are doubtful; see the notes after them.", "structure": {"cell": {"a": 9.083}, "sites": [["Fr", "8c", 0.25, 0.25, 0.25], ["Na", "4a", 0, 0, 0], ["Hg", "4b", 0.5, 0.5, 0.5], ["F", "24e", 0.2578, 0, 0]], "relaxed_in": "r²SCAN", "starting_structure": "a guess, made by putting other elements into another crystal's structure, with its cell estimated from like compounds, by learned potentials and a fit to DFT's volumes"}, "values": {"magnetic_order": "ferromagnetic", "kind_of_order_is_decided_in_this_method": true, "net_moment_μB_per_formula_unit": 1.0, "magnetisation_T": 0.062, "site_moments_μB": {"Hg": 0.29, "F": 0.12}, "spin_polarisation_at_fermi_level_percent": -100, "whole_band_gap_of_the_insulating_spin_eV": 4.61, "with_spin_orbit": {"sizes_of_spin_moments_μB": {"Hg": 0.29}, "net_spin_moment_μB_per_formula_unit": 0.97}, "without_it_on_the_same_k_points": {"sizes_of_spin_moments_μB": {"Hg": 0.29}, "net_spin_moment_μB_per_formula_unit": 1.0}, "list_of_orders": [{"order": "parallel spins", "energy_meV_per_magnetic_atom": 0}, {"order": "spins opposed in 1/4 of the Hg–Hg pairs at 6.42 Å", "energy_meV_per_magnetic_atom": 8.2}, {"order": "spins opposed in half of the Hg–Hg pairs at 6.42 Å", "energy_meV_per_magnetic_atom": 14.7}, {"order": "spins opposed in 2/3 of the Hg–Hg pairs at 6.42 Å", "energy_meV_per_magnetic_atom": 31}]}, "ground_state": {"method": "r²SCAN", "program": "dft", "energy_above_hull_meV_per_atom": 0}, "notes_on_the_results": {"notes": ["By their coarse meshes of k-points, the list's energies can be several meV off.", "The polarisation is averaged over about 0.1 eV, and is negative since it favours the minority spin.", "This is the lowest state found from nine collinear starts. The list's distances and energies, per Hg, are from rougher runs with fewer k-points, on the structure relaxed from parallel spins. With the full k-points, and relaxed only where that promised a gain, the best other state of short period (spins opposed in half of the pairs at 6.42 Å) lies 14.4 meV per Hg higher. An order that turns over less often, as with two layers up and two down, or unevenly, as with one spin in four, lies closer to parallel spins, at +8.0 meV per Hg with the full k-points, but isn't counted as the best other state. The list leaves out the state without moments, which lies at +146.", "The Hg ions lie on a symmetry axis and, by a rough count from the net moment, may have their d level partly filled. Uniform strains that split it led to no clearly lower state, but no run started from a Jahn–Teller distortion that alternates from ion to ion. So r²SCAN could have missed a gap that needs such a distortion, or an order of the orbitals or charges.", "It is a half-metal, with its gap in the majority spin."]}}